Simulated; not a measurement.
{"property": "cleavage with guests", "host": "Mo", "host_structure": "bcc", "plane": "(1 0 0)", "guest": "Ag on Mo sites", "coverage": "2.52 per nm², which is 1 in 4 of the plane's own cells", "series": ["The cleavage of bcc Mo on (1 0 0), with guests on Mo sites, 1 in 4 cells", "The cleavage of bcc Mo on (1 0 0), with Ag on Mo sites"], "definition": "The guests lie in an ordered sheet at the cut. The work of separation is the energy to part the crystal at a cut, per unit area, and so is the sum of the two new faces' energies. The rigid one moves the two sides apart with no atom relaxed, and the traction is its slope with the opening. The relaxed work's change for each guest is the guest's energy on the new face less that in the crystal, which is the segregation energy in Rice and Wang's theory of embrittlement. A negative one weakens the crystal. The number of guests is fixed, as in a fast fracture, and every cell is neutral. The relaxed work takes them from their lowest form in the crystal to their lowest on a face, and the rigid one parts the crystal as it has relaxed around them. The rigid values are those of one cut. The cut one layer further along, or one that leaves the guests on the other half, can be weaker. Other defects of the same atoms in the crystal, such as an interstitial guest beside a vacancy, weren't searched, and may be lower. The z axis is the plane's normal, so a slab's upper face is (1 0 0).", "method": "r²SCAN in VASP 6.6.1 (a patched build), on 40 sites that are 15.8 Å thick, in a cell of 6.30 × 6.30 Å, with about 12.5 Å of vacuum once they're apart. The learned potential PET-MAD ranked the plane's cuts, of which r²SCAN's lowest was taken, and searched the clean faces for a reconstruction in this cell. It then relaxed the guest from the faces' outermost Mo sites, and from each sort of Mo site in the crystal, in 22 relaxations. r²SCAN relaxed the lowest forms, and every value and structure here is DFT's. In the crystal the plane's lattice and the cell's lean were held, and its height relaxed on the coarser mesh, so the traction at no opening isn't quite zero. The guest was given no moment of its own in its relaxations. In the guest's relaxations, the host's own atoms were given moments only on a face whose clean form has some. Proposed forms in which a layer peels off, or a whole dense plane of a clean face slides onto other sites, were left out, since in a metastable crystal they begin another phase. The slab's middle, with 8 of its atoms, was held as in the crystal. The rest was relaxed on 18 k-points, and the energy is on 49 k-points, with Methfessel–Paxton smearing of 0.16 eV and, where its faces differ, a dipole correction. A relaxation had that only if the slab has a gap and its two vacuum levels differ by over 1 eV. The closed cell has the same points in the plane, and its cut was opened by lengthening its third vector, with fewer points along that as it opens, which can move the curve's tail by up to 3% of the work. All values are from plane waves to 600 eV and the PAW datasets Mo_sv_GW and Ag_sv_GW. Stresses were corrected for the basis's Pulay stress. Moments, parallel on each face, were tried on any d elements among the atoms that lose bonds. A magnetic state is given if it's over 4 meV lower, so where moments are just setting in, a traction can be too high by a few per cent of the peak. PBEsol, RPBE and r²SCAN+rVV10 repeated the key energies, and the traction at r²SCAN's peak, as single points on its structures, strained to their own lattices, but for r²SCAN+rVV10, which is on r²SCAN's. The other functionals had the starting moments of r²SCAN's magnetic states, and tried no others. Bader's charges are from critic2. Neighbours are listed out to 3.33 Å, or to 1.22 times the nearest one's distance if that is more, and gaps are those on the k-mesh. There is no spin–orbit coupling, zero-point motion or temperature.", "known_errors": "On the cases calculated so far, the main method missed its check against published measurements, most of them taken from abstracts or at second hand: against solutes' measured enthalpies of segregation to elements' surfaces, the sign was right in 63 of 69. The size was off by 85% (0.33 eV) at the median of 30, and typically 1.7 times the measured one, and the order was right in 87% of the pairs whose measurements differ by over 30%. In a few tests, a finer k-mesh, a thicker slab or single points in a second code, our DFT code, moved a guest's change in the relaxed work by about 0.01 eV, or under 1% of its cell's work. A harder search of 9 random cases moved none by over 0.01 eV. Those forms are included, but a face, or a guest on a site, may have a lower one too. The changes in the rigid work and the traction depend far more on the guest's form, and on how it lies to the cut: with N in AlN, two equally low forms give the first as 0.0 and −1.0 eV. ", "doubts": ["Some of these results are doubtful; see the notes after them."], "change_in_the_relaxed_work_eV_per_guest": {"r2SCAN": -2.83, "PBEsol": -2.81, "RPBE": -2.83, "r2SCAN+rVV10": -2.82}, "agreement_on_that_change": "The methods agree on the sign. They span 0.02 eV, or 1% of their mean size.", "change_in_the_relaxed_work_percent": {"r2SCAN": -16.8, "PBEsol": -16.2, "RPBE": -18.9, "r2SCAN+rVV10": -15.2}, "change_in_the_rigid_work_eV_per_guest": {"r2SCAN": -2.94, "PBEsol": -2.7, "RPBE": -2.77, "r2SCAN+rVV10": -2.95}, "change_in_the_peak_traction_percent": {"r2SCAN": -14.2, "PBEsol": -13.0, "RPBE": -15.1, "r2SCAN+rVV10": -13.6}, "agreement_on_the_traction's_change": "The methods agree on the sign. They span 2.1 percentage points, or 15% of their mean size.", "relaxed_work_of_separation_J_per_m2": {"with_guests": {"r2SCAN": 5.67, "PBEsol": 5.93, "RPBE": 4.83, "r2SCAN+rVV10": 6.34}, "clean": {"r2SCAN": 6.81, "PBEsol": 7.08, "RPBE": 5.96, "r2SCAN+rVV10": 7.48}}, "peak_traction_GPa": {"with_guests": {"r2SCAN": 36.8, "PBEsol": 36.7, "RPBE": 31.5, "r2SCAN+rVV10": 38.6}, "clean": {"r2SCAN": 42.9, "PBEsol": 42.2, "RPBE": 37.1, "r2SCAN+rVV10": 44.6}}, "cut": {"bonds_broken_in_the_cell": "16 Mo–Mo of 2.73 Å, 8 Mo–Mo of 3.15 Å", "outermost_atoms": "4 Mo on both faces", "gap_between_its_atomic_planes_ang": 1.58}, "perfect_crystal_r2SCAN": {"space_group": "Im-3m (229)", "conventional_cell_to_which_the_indices_refer": {"a_ang": 3.151}, "atoms": [{"element": "Mo", "neighbours_ang": "8 Mo at 2.729, 6 Mo at 3.151", "bader_charge_e": 0.0}]}, "guest_in_the_crystal_r2SCAN": {"distance_from_the_cut's_middle_ang": 0.8, "neighbours_ang": "8 Mo at 2.787, 2 Mo at 3.109, 4 Mo at 3.151", "bader_charge_e": -0.62, "expansion_along_the_normal_ang": 0.01, "starts_on_the_coarser_mesh": [{"start": "one of the search's", "ended": "as the one given"}], "structure": {"cell_ang": [[6.303, 0.0, 0.0], [0.0, 6.303, 0.0], [0.0, 0.0, 15.77]], "atoms_ang": ["Mo 1.542 -1.542 0.820", "Mo 3.151 -3.151 2.320", "Mo 4.725 -4.725 3.949", "Mo 6.303 -6.303 5.521", "Mo 7.878 -7.878 7.096", "Mo 9.454 -9.454 8.685", "Mo 11.028 -11.028 10.244", "Mo 12.606 -12.606 11.799", "Mo 14.148 -14.148 13.373", "Mo 1.542 1.542 0.820", "Mo 3.151 0.000 2.379", "Mo 4.725 -1.578 3.949", "Mo 6.303 -3.151 5.526", "Mo 7.878 -4.727 7.096", "Mo 9.454 -6.303 8.667", "Mo 11.028 -7.880 10.244", "Mo 12.606 -9.454 11.814", "Mo 14.148 -11.063 13.373", "Mo 15.757 -12.606 14.981", "Mo 4.761 -1.542 0.820", "Mo 6.303 -3.151 2.379", "Mo 7.880 -4.725 3.949", "Mo 9.454 -6.303 5.526", "Mo 11.030 -7.878 7.096", "Mo 12.606 -9.454 8.667", "Mo 14.183 -11.028 10.244", "Mo 15.757 -12.606 11.814", "Mo 17.366 -14.148 13.373", "Mo 18.908 -15.757 14.981", "Mo 4.761 1.542 0.820", "Mo 6.303 0.000 2.394", "Mo 7.880 -1.578 3.949", "Mo 9.454 -3.151 5.508", "Mo 11.030 -4.727 7.096", "Mo 12.606 -6.303 8.672", "Mo 14.183 -7.880 10.244", "Mo 15.757 -9.454 11.872", "Mo 17.366 -11.063 13.373", "Mo 18.908 -12.606 14.981", "Ag 15.757 -15.757 14.981"]}}, "guest_on_a_face_r2SCAN": {"face": "upper", "height_over_the_host's_outermost_atom_ang": 0.38, "neighbours_ang": "4 Mo at 2.834, 4 Mo at 3.175, 1 Mo at 3.319", "bader_charge_e": -0.42, "work_function_eV": {"upper_face": 3.77, "lower_face": 3.98}, "starts_on_the_coarser_mesh": [{"start": "one of the search's", "ended": "as the one given"}], "structure": {"cell_ang": [[6.303, 0.0, 0.0], [0.0, 6.303, 0.0], [0.0, 0.0, 26.7]], "atoms_ang": ["Mo 1.744 -1.404 6.364", "Mo 3.139 -3.164 7.795", "Mo 4.729 -4.726 9.408", "Mo 6.300 -6.306 10.970", "Mo 7.879 -7.879 12.553", "Mo 9.454 -9.454 14.128", "Mo 11.028 -11.029 15.723", "Mo 12.607 -12.605 17.245", "Mo 14.167 -14.161 18.894", "Mo 1.401 1.401 6.364", "Mo 3.160 0.007 7.798", "Mo 4.723 -1.580 9.408", "Mo 6.302 -3.154 10.964", "Mo 7.879 -4.727 12.553", "Mo 9.454 -6.303 14.128", "Mo 11.029 -7.879 15.724", "Mo 12.607 -9.452 17.248", "Mo 14.166 -11.045 18.896", "Mo 15.760 -12.598 20.232", "Mo 4.554 -1.749 6.367", "Mo 6.310 -3.144 7.798", "Mo 7.876 -4.730 9.407", "Mo 9.452 -6.304 10.964", "Mo 11.030 -7.879 12.553", "Mo 12.606 -9.454 14.128", "Mo 14.186 -11.025 15.725", "Mo 15.759 -12.604 17.248", "Mo 17.351 -14.163 18.896", "Mo 18.916 -15.754 20.232", "Mo 4.899 1.744 6.364", "Mo 6.293 -0.010 7.802", "Mo 7.880 -1.574 9.408", "Mo 9.452 -3.154 10.958", "Mo 11.030 -4.727 12.553", "Mo 12.606 -6.303 14.128", "Mo 14.182 -7.880 15.723", "Mo 15.758 -9.453 17.296", "Mo 17.353 -11.044 18.894", "Mo 18.899 -12.615 20.235", "Ag 15.761 -15.753 20.615"]}}, "clean_slab_r2SCAN": {"work_function_eV": 3.97, "largest_move_from_the_crystal's_sites_ang": 0.27, "gain_over_the_plane's_own_cell_by_reconstructing_J_per_m2": 0.15}, "rigid_opening_with_guests_r2SCAN": {"columns": ["opening_ang", "energy_J_per_m2", "traction_GPa", "largest_moment_muB"], "rows": ["0 | 0.0 | -0.04 | –", "0.25 | 0.352 | 25.5 | –", "0.45 | 0.967 | 34.6 | –", "0.65 | 1.692 | 36.8 | –", "0.9 | 2.585 | 34.1 | –", "1.4 | 4.05 | 24.3 | –", "2.2 | 5.367 | 10.8 | 0.97", "apart | 6.387 | – | 1.12"]}, "rigid_opening_clean_r2SCAN": {"columns": ["opening_ang", "energy_J_per_m2", "traction_GPa", "largest_moment_muB"], "rows": ["0 | 0.0 | -0.46 | –", "0.25 | 0.418 | 31.0 | –", "0.45 | 1.153 | 40.9 | –", "0.65 | 2.0 | 42.9 | –", "0.9 | 3.052 | 40.6 | –", "1.4 | 4.792 | 29.3 | –", "2.2 | 6.391 | 12.4 | 0.62", "apart | 7.573 | – | 0.74"]}, "notes_on_the_results": {"doubts": ["From either of two starts, a single point for PBEsol's value kept under half the moments of the state that it repeats, so it may be another magnetic state's.", "From either of two starts, a single point for RPBE's value kept under half the moments of the state that it repeats, so it may be another magnetic state's.", "r²SCAN gave the host's atoms at the faces moments of up to 1.12 μB, though the crystal isn't a magnet. It tends to overstate metals' magnetism."]}, "run_times": ["r²SCAN relaxation of the crystal, in VASP (1 atoms): 178 s on 16 vCPUs (AMD EPYC).", "a search of cuts and their faces on the learned potential PET-MAD (10 atoms): 68 s on 16 vCPUs (Intel Xeon).", "r²SCAN relaxation of a slab, in VASP (10 atoms): 504 s on 16 vCPUs (AMD EPYC).", "r²SCAN trial of moments, in VASP (10 atoms): 2,384 s on 16 vCPUs (AMD EPYC).", "r²SCAN relaxation of a slab, from a shake, in VASP (10 atoms): 1,091 s on 16 vCPUs (AMD EPYC).", "a search of faces in a wider cell on the learned potential PET-MAD (40 atoms): 252 s on 16 vCPUs (Intel Xeon).", "r²SCAN relaxation of a slab, in VASP, 3 runs (40 atoms): 1,081 to 3,811 s each on 32 vCPUs (AMD EPYC).", "r²SCAN trial of moments, in VASP (40 atoms): 6,161 s on 32 vCPUs (AMD EPYC).", "r²SCAN relaxation of a slab, from a shake, in VASP (40 atoms): 6,433 s on 32 vCPUs (AMD EPYC).", "a search of a guest's sites on the learned potential PET-MAD (40 atoms): 81 s on 16 vCPUs (AMD EPYC).", "r²SCAN single point of the closed cell, in VASP, 3 runs (40 atoms): 1,000 to 1,833 s each on 32 vCPUs (AMD EPYC).", "r²SCAN single point of a slab, in VASP, 4 runs (40 atoms): 3,921 to 8,434 s each on 32 vCPUs (AMD EPYC, Intel Xeon).", "r²SCAN single point of a partly opened cut, in VASP, 12 runs (40 atoms): 1,356 to 15,595 s each on 32 vCPUs (AMD EPYC, Intel Xeon).", "PBEsol relaxation of the crystal, in VASP (1 atoms): 78 s on 16 vCPUs (AMD EPYC).", "PBEsol single point of the closed cell, in VASP, 2 runs (40 atoms): 855 to 953 s each on 32 vCPUs (AMD EPYC, Intel Xeon).", "PBEsol single point of a slab, in VASP, 6 runs (40 atoms): 1,482 to 6,325 s each on 32 vCPUs (AMD EPYC, Intel Xeon).", "PBEsol single point of a partly opened cut, in VASP, 2 runs (40 atoms): 907 to 1,358 s each on 32 vCPUs (AMD EPYC, Intel Xeon).", "RPBE relaxation of the crystal, in VASP (1 atoms): 36 s on 16 vCPUs (AMD EPYC).", "RPBE single point of the closed cell, in VASP, 2 runs (40 atoms): 736 to 942 s each on 32 vCPUs (AMD EPYC, Intel Xeon).", "RPBE single point of a slab, in VASP, 6 runs (40 atoms): 1,734 to 5,102 s each on 32 vCPUs (AMD EPYC, Intel Xeon).", "RPBE single point of a partly opened cut, in VASP, 2 runs (40 atoms): 847 to 1,212 s each on 32 vCPUs (AMD EPYC).", "r²SCAN+rVV10 single point of the closed cell, in VASP, 2 runs (40 atoms): 1,224 to 1,438 s each on 32 vCPUs (AMD EPYC).", "r²SCAN+rVV10 single point of a slab, in VASP, 4 runs (40 atoms): 1,966 to 4,071 s each on 32 vCPUs (AMD EPYC).", "r²SCAN+rVV10 single point of a partly opened cut, in VASP, 2 runs (40 atoms): 1,623 to 1,748 s each on 32 vCPUs (AMD EPYC).", "r²SCAN relaxation of the crystal with its guest, in VASP (40 atoms): 3,418 s on 32 vCPUs (AMD EPYC)."]}